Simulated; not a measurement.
{"material": "R-3c Ti₂O₃(0001) on F-43m GaSb(111)A", "family": "metals on semiconductors and insulators", "design": {"substrate": "GaSb", "film": "Ti2O3", "fit": 1}, "method": "One abrupt interface between two stoichiometric slabs in vacuum, at 0 K, with the film strained to the substrate. Indices are on the axes of each space group's standard setting. Each crystal was relaxed beforehand in r²SCAN+rVV10 in VASP. The learned potential PET-MAD ranked its faces and endings, and with D3 chose the arrangement, and but for magnetic metals and some other magnets set the film's thinning and inner displacements and each slab's far face, which DFT holds as they are. r²SCAN+rVV10 in our DFT code (PAW, 480 eV, dipole correction) relaxed up to 6 Å on each side of the interface, and the same atoms of each slab alone, for up to three pairs of endings. The values are those of the pair with the highest work of separation less the cost of its two cuts, which is the potential's less what the bare slabs gain in DFT. Band edges are those of the unstrained bulk crystals in HSE06, plus any spin–orbit shift from r²SCAN in VASP, lined up by the atoms' potentials in each slab's middle, and followed to the interface along any field there.", "check_against_measurements": {"summary": "The barriers were compared with published measurements on 249 pairs, whatever face was measured and with a pair's two barriers related by its measured gap, and were 0.45 eV off for electrons and 0.53 for holes (root mean square), with the largest misses on wide gaps. Their differences between two substrates under one metal beat predicting none, though for electrons only narrowly without the gaps of over 5 eV, but those between two metals on one substrate didn't: they were 0.44 eV off against 0.38, though 70% of those measured at 0.2 eV or more had the right sign. The works were compared with those of 62 pairs, mostly from liquid drops on ceramics or glass and then raised by 28% (the median by which the solid metals' calculated surface energies exceed their liquids' measured surface tensions), and were 0.76 J/m² too high on average, most of all on nitrides, SiC and diamond, and their differences were worse than predicting none (1.04 against 0.54 J/m²). The dipole is unchecked. Where two metals' barriers were calculated to differ by 0.65 eV or more, the measured difference was typically a third of that, so a ranking of metals is the calculation's, and may not hold in real contacts. The 25 electron barriers that were calculated at 0.6 eV or less, with 1.5 eV or more for holes, were 0.5 eV too low on average. About a fifth of the library was added after this comparison: most of its magnets, ordered alloys and semimetals, every crystal of over 24 atoms, and those with Pr, Nd or a noble gas. Eleven electron barriers with those metals, seven of them Cr's, were then 0.77 eV off, or 0.43 without Cr on BN, which was 2.2 eV too low. Three more were stopped unfinished.", "properties": {"electron barrier": {"bar": "missed, with an error in a change of substrate of 0.63 eV, against a bar of 0.40 and 1.31 for predicting no change", "least_change_taken_as_resolved": "0.65 eV"}, "hole barrier": {"bar": "missed, with an error in a change of substrate of 0.80 eV, against a bar of 0.40 and 1.71 for predicting no change", "least_change_taken_as_resolved": "0.8 eV"}}, "failed": {"a barrier's change between two metals on one substrate": "an error of 0.44 eV, against a bar of 0.40 and 0.38 for predicting no change", "work of separation": "an error in a change of 1.04 J/m², against a bar of 0.45 and 0.54 for predicting no change"}}, "known_limit": "Against measurements of liquid metals on crystals with a gap, this method's works of separation did worse than predicting no change. They are those of ideal, clean faces, and can be many times the measured ones, above all on diamond, SiC and nitrides. Our DFT code often warns that a k-mesh, which is shifted off Γ, lacks the crystal's symmetry. For 107 bulk crystals with that warning, the HSE06 gaps were within 0.1 eV of VASP's. Its effect on the slabs is untested.", "warnings": ["Nothing tests how far the two crystals would react in time, or whether this interface could be grown. Other faces, endings or oxygen contents can give very different values."], "caution": "Some of these results are doubtful; see the notes after them.", "substrate": {"formula": "GaSb", "space_group": "F-43m", "lattice_lengths_A": [6.11, 6.11, 6.11], "face": "(111)A", "cells_in_the_ending": 4, "outer_planes_before_relaxing": "Ga₃, Sb₄ at 0.9 Å", "on_the_relaxed_bare_face": "each element's outermost atom lies at a depth of 0.0 Å for Ga and 0.0 Å for Sb", "hse06_gap_eV": 0.61, "r2scan_rvv10_gap_without_spin_orbit_coupling_eV": 0.49, "spin_orbit_coupling_included": true, "bare_ionisation_energy_eV": 4.17, "bare_electron_affinity_eV": 3.56}, "film": {"formula": "Ti2O3", "space_group": "R-3c", "lattice_lengths_A": [5.09, 5.09, 13.769], "face": "(0001)", "cells_in_the_ending": 1, "outer_planes_before_relaxing": "Ti, O₃ at 1.0 Å, Ti at 2.0 Å, Ti at 2.3 Å", "on_the_relaxed_bare_face": "each element's outermost atom lies at a depth of 0.0 Å for Ti and 0.5 Å for O", "note": "The lattice lengths are the unstrained crystal's, and the bare levels the strained film's.", "bare_work_function_eV": 3.53}, "fit": "3 cells of Ti₂O₃(0001) on 4 of GaSb(111)A, with [1-100] along [10-1], in 64.7 Å² and 146 atoms; the film is strained by −2.0% and −2.0% in the plane and +2.6% along its normal", "values": {"electron_barrier_eV": 0.33, "hole_barrier_eV": 0.28, "work_of_separation_J_per_m2": 1.31, "shortest_distance_across_A": 2.54, "interface_dipole_eV": -0.36}, "standard_errors": {}, "definitions": {"electron_barrier_eV": "The substrate's conduction edge less the Fermi level.", "hole_barrier_eV": "The Fermi level less the substrate's valence edge.", "work_of_separation_J_per_m2": "The energy to part the interface into two relaxed slabs, with the film still strained.", "shortest_distance_across_A": "The shortest distance between an atom of the substrate and one of the film.", "interface_dipole_eV": "How far joining raises the film's levels against the substrate's, from where a common vacuum level puts them."}, "search": ["the learned potential PET-MAD, with D3's dispersion, relaxed 32 placings of 2 pairs of endings, and has a work of separation of 1.36 J/m² for this one", "GaSb(111)A is made neutral by a partly filled outer plane, and ends, before relaxing and in 4 cells of its face, in Ga₃, Sb₄ at 0.9 Å", "Ti₂O₃ ends, before relaxing and in one cell of its face, in Ti, O₃ at 1.0 Å, Ti at 2.0 Å, Ti at 2.3 Å"], "other_endings": ["in the same DFT with GaSb ending in Sb, Ga₄ at 2.6 Å, which ranks 0.05 J/m² behind: electron barrier 0.74 eV, hole barrier −0.13 eV, dipole −1.23 eV and work of separation 1.39 J/m², with a bare ionisation energy of 4.63 eV for GaSb and O–Sb nearest across (its joined cell's furthest atom, of Sb, moved 3.00 Å; less sure, for charge in r²SCAN's own bands, a negative barrier, a rearranged joined cell and a rearranged bare slab)"], "bonding": "shortest distance across 2.54 Å (Ti–Ga, the film's atom first); contacts within 1.17 times their covalent radii and 0.7 Å of both atoms' shortest: Ti–Ga 3.1 per nm² at 2.54–2.65 Å, Ti–Sb 6.2 per nm² at 3.00–3.14 Å", "structure": {"cell_A": [[8.64, 0.0, 0.0], [-4.32, 7.483, 0.0], [0.0, 0.0, 51.2]], "symbols": "Ga Sb Sb Sb Sb Ga Ga Ga Ga Sb Sb Sb Sb Ga Ga Ga Ga Sb Sb Sb Sb Ga Ga Ga Ga Sb Sb Sb Sb Ga Ga Ga Ga Sb Sb Sb Sb Ga Ga Ga Ga Sb Sb Sb Sb Ga Ga Ga Ga Sb Sb Sb Sb Ga Ga Ga Ti O O O Ti Ti O O O Ti Ti O O O Ti Ti O O O Ti Ti O O O Ti Ti O O O Ti Ti O O O Ti Ti O O O Ti Ti O O O Ti Ti O O O Ti Ti O O O Ti Ti O O O Ti Ti O O O Ti Ti O O O Ti Ti O O O Ti Ti O O O Ti Ti O O O Ti Ti O O O Ti", "substrate_atoms": 56, "positions_from_the_learned_potential_A": [[6.5, 1.23, 6.55], [2.17, 6.34, 7.93], [4.43, 2.43, 7.93], [-2.15, 6.23, 7.67], [-0.08, 2.44, 7.93], [-4.19, 7.41, 8.86], [-2.15, 3.88, 8.85], [-0.11, 7.41, 8.85], [2.17, 3.74, 8.51], [-4.31, 7.48, 11.49], [-2.16, 3.75, 11.49], [-0.01, 7.48, 11.49], [2.16, 3.74, 11.32], [2.16, 1.25, 12.33], [-0.0, 4.99, 12.33], [6.48, 1.25, 12.33], [4.32, 4.99, 12.33], [2.16, 1.25, 14.97], [-0.0, 4.99, 14.97], [6.48, 1.25, 14.97], [4.32, 4.99, 14.97], [4.32, 2.49, 15.86], [2.16, 6.24, 15.86], [0.0, 2.49, 15.86], [-2.16, 6.24, 15.86], [4.32, 2.49, 18.5], [2.16, 6.24, 18.5], [0.0, 2.49, 18.5], [-2.16, 6.24, 18.5], [-2.16, 3.74, 19.38], [-0.0, 0.0, 19.38], [2.16, 3.74, 19.38], [4.32, 0.0, 19.38], [-2.16, 3.74, 22.03], [-0.0, 0.0, 22.03], [2.16, 3.74, 22.03], [4.32, 0.0, 22.03], [-0.0, 4.99, 22.91], [2.16, 1.25, 22.91], [4.32, 4.99, 22.91], [6.48, 1.25, 22.91], [-0.03, 5.07, 25.61], [2.12, 1.27, 25.54], [4.3, 4.92, 25.53], [6.53, 1.24, 25.55], [2.21, 6.24, 26.45], [4.33, 2.41, 26.4], [-2.27, 6.27, 26.41], [-0.01, 2.58, 26.48], [2.31, 6.26, 29.12], [4.51, 2.47, 29.08], [-2.54, 6.46, 29.03], [0.11, 2.03, 29.12], [-1.92, 3.95, 29.56], [-0.1, 7.19, 29.63], [2.15, 3.66, 29.22], [-1.54, 6.13, 44.65], [1.29, 4.45, 44.07], [-1.5, 4.42, 44.07], [-0.09, 2.03, 44.07], [1.34, 1.14, 42.98], [-0.09, 3.64, 42.86], [-0.04, 5.3, 41.73], [2.76, 0.36, 41.74], [-3.0, 5.25, 41.73], [-1.54, 6.13, 40.69], [1.35, 1.14, 40.43], [-0.17, 6.92, 39.38], [-2.9, 6.92, 39.37], [-1.53, 4.56, 39.38], [-0.1, 3.64, 38.34], [-1.53, 6.13, 38.05], [-1.46, 2.85, 37.02], [1.27, 2.85, 37.02], [-0.1, 5.21, 37.02], [1.36, 1.15, 35.98], [-0.1, 3.64, 35.71], [-1.61, 4.48, 34.71], [-0.06, 6.89, 34.66], [-2.96, 7.04, 34.66], [-1.58, 6.1, 33.54], [1.29, 1.18, 33.4], [-3.01, 5.37, 32.33], [-0.16, 5.3, 32.34], [2.77, 0.28, 32.43], [-0.18, 3.62, 31.59], [7.1, 1.14, 44.65], [-3.03, 6.95, 44.07], [2.82, 6.92, 44.07], [4.23, 4.52, 44.07], [5.66, 3.63, 42.98], [4.23, 6.13, 42.86], [-0.04, 0.31, 41.73], [-1.56, 2.85, 41.74], [5.64, 0.26, 41.73], [7.1, 1.14, 40.69], [5.67, 3.64, 40.43], [-0.17, 1.93, 39.38], [5.74, 1.93, 39.37], [2.79, 7.05, 39.38], [4.22, 6.13, 38.34], [7.11, 1.14, 38.05], [2.86, 5.34, 37.02], [-3.05, 5.35, 37.02], [-0.1, 0.22, 37.02], [5.66, 3.63, 35.98], [4.23, 6.12, 35.7], [2.71, 6.95, 34.67], [-0.07, 1.92, 34.72], [5.69, 2.05, 34.67], [7.16, 1.12, 33.57], [5.66, 3.69, 33.41], [5.7, 0.34, 32.43], [-0.15, 0.3, 32.28], [-1.51, 2.76, 32.46], [4.21, 6.17, 31.48], [2.78, 3.63, 44.65], [5.61, 1.96, 44.07], [2.82, 1.93, 44.07], [-0.09, 7.02, 44.07], [1.34, 6.13, 42.98], [4.23, 1.14, 42.86], [4.28, 2.81, 41.73], [2.76, 5.35, 41.74], [1.32, 2.76, 41.73], [2.78, 3.64, 40.69], [1.35, 6.13, 40.43], [4.15, 4.43, 39.38], [1.42, 4.42, 39.37], [2.79, 2.06, 39.38], [4.22, 1.14, 38.34], [2.79, 3.64, 38.05], [2.86, 0.36, 37.02], [5.59, 0.36, 37.02], [4.22, 2.72, 37.02], [1.33, 6.13, 35.97], [4.23, 1.13, 35.68], [2.71, 1.97, 34.67], [4.26, 4.41, 34.67], [1.37, 4.53, 34.68], [2.75, 3.64, 33.51], [1.34, 6.09, 33.4], [1.36, 2.85, 32.34], [4.19, 2.89, 32.38], [2.84, 5.29, 32.34], [4.23, 1.12, 31.76]], "relaxed_positions_A": [[6.5, 1.23, 6.55], [2.17, 6.34, 7.93], [4.43, 2.43, 7.93], [-2.15, 6.23, 7.67], [-0.08, 2.44, 7.93], [-4.19, 7.41, 8.86], [-2.15, 3.88, 8.85], [-0.11, 7.41, 8.85], [2.17, 3.74, 8.51], [-4.31, 7.48, 11.49], [-2.16, 3.75, 11.49], [-0.01, 7.48, 11.49], [2.16, 3.74, 11.32], [2.16, 1.25, 12.33], [0.0, 4.99, 12.33], [6.48, 1.25, 12.33], [4.32, 4.99, 12.33], [2.16, 1.25, 14.97], [0.0, 4.99, 14.97], [6.48, 1.25, 14.97], [4.32, 4.99, 14.97], [4.32, 2.49, 15.86], [2.16, 6.24, 15.86], [0.0, 2.49, 15.86], [-2.16, 6.24, 15.86], [4.32, 2.49, 18.5], [2.16, 6.24, 18.5], [0.0, 2.49, 18.5], [-2.16, 6.24, 18.5], [-2.16, 3.74, 19.38], [0.0, 0.0, 19.38], [2.16, 3.74, 19.38], [4.32, 0.0, 19.38], [-2.16, 3.74, 22.03], [0.0, 0.0, 22.03], [2.16, 3.74, 22.03], [4.32, 0.0, 22.03], [0.0, 4.99, 22.91], [2.16, 1.25, 22.91], [4.32, 4.99, 22.91], [6.48, 1.25, 22.91], [-0.02, 5.08, 25.61], [2.08, 1.25, 25.55], [4.31, 4.89, 25.53], [6.54, 1.23, 25.56], [2.23, 6.22, 26.47], [4.31, 2.37, 26.39], [-2.28, 6.24, 26.44], [-0.03, 2.59, 26.49], [2.32, 6.21, 29.15], [4.61, 2.41, 29.06], [-2.52, 6.32, 29.07], [0.24, 2.01, 29.12], [-1.8, 3.82, 29.48], [-0.09, 7.15, 29.66], [2.27, 3.61, 29.26], [-1.56, 6.16, 44.65], [1.26, 4.48, 44.07], [-1.52, 4.46, 44.07], [-0.11, 2.06, 44.06], [1.32, 1.17, 42.98], [-0.12, 3.67, 42.86], [-0.06, 5.33, 41.73], [2.73, 0.39, 41.73], [-3.03, 5.29, 41.73], [-1.56, 6.16, 40.69], [1.32, 1.17, 40.43], [-0.2, 6.95, 39.37], [-2.92, 6.95, 39.37], [-1.56, 4.59, 39.37], [-0.12, 3.67, 38.34], [-1.56, 6.16, 38.05], [-1.48, 2.88, 37.02], [1.25, 2.89, 37.02], [-0.12, 5.25, 37.02], [1.33, 1.18, 36.02], [-0.11, 3.68, 35.7], [-1.64, 4.5, 34.7], [-0.07, 6.93, 34.69], [-2.98, 7.08, 34.67], [-1.56, 6.15, 33.6], [1.31, 1.23, 33.38], [-3.0, 5.39, 32.37], [-0.19, 5.34, 32.36], [2.74, 0.28, 32.43], [-0.21, 3.65, 31.59], [7.08, 1.17, 44.65], [-3.06, 6.98, 44.07], [2.8, 6.95, 44.07], [4.21, 4.56, 44.06], [5.64, 3.67, 42.98], [4.2, 6.16, 42.86], [-0.06, 0.35, 41.73], [-1.59, 2.89, 41.73], [5.61, 0.3, 41.73], [7.08, 1.18, 40.69], [5.64, 3.67, 40.43], [-0.2, 1.97, 39.37], [5.72, 1.96, 39.37], [2.76, 7.09, 39.37], [4.2, 6.16, 38.34], [7.08, 1.18, 38.05], [2.84, 5.38, 37.02], [-3.07, 5.38, 37.02], [-0.12, 0.26, 37.02], [5.64, 3.67, 36.01], [4.21, 6.16, 35.68], [2.68, 6.98, 34.69], [-0.05, 1.95, 34.71], [5.67, 2.08, 34.69], [7.12, 1.18, 33.63], [5.63, 3.7, 33.4], [5.72, 0.36, 32.45], [-0.18, 0.36, 32.35], [-1.57, 2.77, 32.45], [4.19, 6.21, 31.55], [2.76, 3.67, 44.65], [5.58, 1.99, 44.07], [2.8, 1.96, 44.07], [-0.11, 7.05, 44.06], [1.32, 6.16, 42.98], [4.2, 1.17, 42.86], [4.26, 2.84, 41.73], [2.73, 5.38, 41.73], [1.29, 2.79, 41.73], [2.76, 3.67, 40.69], [1.32, 6.16, 40.43], [4.12, 4.46, 39.37], [1.4, 4.46, 39.37], [2.76, 2.1, 39.37], [4.2, 1.18, 38.34], [2.76, 3.67, 38.05], [2.84, 0.39, 37.02], [5.57, 0.39, 37.02], [4.2, 2.75, 37.02], [1.32, 6.16, 36.0], [4.21, 1.18, 35.68], [2.68, 1.99, 34.69], [4.25, 4.45, 34.68], [1.35, 4.57, 34.67], [2.74, 3.64, 33.54], [1.3, 6.13, 33.39], [1.39, 2.87, 32.34], [4.17, 2.93, 32.42], [2.79, 5.32, 32.38], [4.22, 1.13, 31.75]], "largest_force_eV_per_A": 0.068}, "notes_on_the_results": {"warnings": ["The slab of GaSb carries a field, by which its levels are put 0.24 eV lower at the interface than in its middle. The values are less sure for that.", "Alone, the slab of GaSb has states deep in its gap, as a face that isn't fully reconstructed does. Its bare levels, the dipole and the work may therefore be far from a real surface's, and so may the line-up where the crystals hardly bond."]}, "run_times": ["structure search with the learned potential PET-MAD and D3 (146 atoms): 342 s on 16 vCPUs (AMD EPYC).", "r²SCAN+rVV10 potentials and edges of a bulk crystal in our DFT code (2 atoms): 4 s on 16 vCPUs (AMD EPYC).", "HSE06 band edges of a bulk crystal in our DFT code (2 atoms): 8 s on 16 vCPUs (AMD EPYC).", "r²SCAN+rVV10 relaxation of a slab in our DFT code, 4 runs (56 to 146 atoms): 57 to 494 s each on 16 vCPUs (AMD EPYC).", "r²SCAN+rVV10 single point of a slab in our DFT code, 4 runs (56 to 146 atoms): 53 to 487 s each on 16 vCPUs (AMD EPYC, Intel Xeon).", "r²SCAN+rVV10 relaxation of a slab in our DFT code (90 atoms): 673 s on 16 vCPUs (AMD EPYC).", "r²SCAN+rVV10 single point of a slab in our DFT code (90 atoms): 330 s on 16 vCPUs (AMD EPYC)."]}